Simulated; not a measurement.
{"formula": "La2Ir2Au", "space_group": "Immm", "property": "orbital make-up of the electronic states", "method": {"name": "r²SCAN, with Löwdin's projections of the states", "program": "our DFT code", "known_error": "In our tests on 61 crystals, our DFT code and VASP agreed within 0.05 eV on a centre and 1 point on a share nine times in ten, but another choice of orbitals often changes a share by 10 to 60% of itself, and typically moves a centre by 0.1 eV, or by 0.3 for an early metal's d and 0.7 for a metal's p."}, "notes": ["Our DFT code projects the states on free atoms' orbitals, made orthogonal by Löwdin's method, and our own script averages over energy, so counts and shares are approximate.", "A shell's centre is the mean energy of the middle 80% of its filled states, over all its element's atoms, and its marks are the means around their 10% and 90% points. Its count includes its share of the bonds, so a formally empty shell has one too.", "Energies are from the Fermi level, and states are counted down to −12 eV, or −17 for La 5d. A shell may have gaps between its marks, so its centre is a mean and needn't be a level. Weight in a distant band can pull a mark far out, and the centre too.", "Densities of states are of both spins, and are converged to about 5%, except beside narrow peaks and in dips. Those at the Fermi level are averaged over about 0.1 eV, so beside a steep edge they take in its tail.", "The rest of the states lies in shells that aren't named, such as most elements' outer s, or in no orbital, as between the atoms. Most metals' empty p shells aren't projected on, so their neighbours' counts and shares take in part of that weight.", "The d shell of La is wide enough to take in part of the neighbours' states, so its weight in the filled states and at the Fermi level can be too high.", "The f shell of La is empty in the free atom, so its count is mixed in from other states, and its weight in the filled states and at the Fermi level depends much on the projection.", "These states are calculated without spin–orbit coupling, which would split Au 5d and Ir 5d."], "values": {"filled_shells": {"La 5d": {"electrons_per_atom": 2.1, "centre_eV": -2.98, "lower_mark_eV": -5.5, "upper_mark_eV": -0.7}, "La 4f": {"electrons_per_atom": 0.2, "centre_eV": -2.26, "lower_mark_eV": -4.5, "upper_mark_eV": -0.6}, "Ir 5d": {"electrons_per_atom": 8.0, "centre_eV": -2.55, "lower_mark_eV": -4.4, "upper_mark_eV": -1.1}, "Au 5d": {"electrons_per_atom": 9.6, "centre_eV": -4.99, "lower_mark_eV": -5.7, "upper_mark_eV": -3.0}}, "states_at_the_fermi_level_per_eV_per_atom": 0.6, "mean_states_per_eV_per_atom_in_ranges_from_the_fermi_level": {"−1.5 to 0 eV": 0.69, "−0.3 to 0 eV": 0.51, "0 to 0.3 eV": 0.93, "0 to 1.5 eV": 0.86}, "shares_at_the_fermi_level_percent": {"La 5d": 44, "Ir 5d": 26, "La 4f": 4, "Au 5d": 4, "the rest": 22}, "states_at_the_fermi_level_per_eV_per_atom_of_its_element": {"La 5d": 0.67, "La 4f": 0.062, "Ir 5d": 0.39, "Au 5d": 0.11}}, "structure": {"cell": {"a": 4.606, "b": 5.826, "c": 8.432}, "sites": [["La", "4i", 0, 0, 0.2931], ["Ir", "4g", 0, 0.2754, 0], ["Au", "2b", 0, 0.5, 0.5]], "relaxed_in": "r²SCAN", "starting_structure": "a guess, made by putting other elements into a known structure and scaling its cell"}, "ground_state": {"method": "r²SCAN", "program": "our DFT code", "energy_above_hull_meV_per_atom": 88, "magnetic_order": "none"}, "notes_on_the_results": {"notes": ["Within 1.5 eV of the Fermi level the density of states, per eV and atom and averaged over about 0.1 eV, is highest (1.45) at −1.25 eV. It stays above half of that from −1.68 to −1.07 eV, which reaches beyond those 1.5 eV. Within 1.5 eV of the Fermi level it is lowest (0.35) at −0.80 eV."]}, "run_times": {"this_property": ["Our DFT code, r²SCAN single point with density of states (5 atoms, 10×10×10 k-mesh, 18×18×18 k-mesh for the density of states): 24 s on 16 vCPUs (AMD EPYC)."]}}